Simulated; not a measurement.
{"formula": "RaMnS2", "space_group": "Cmcm", "property": "magnetic ground state among collinear orders", "method": {"name": "r²SCAN+rVV10", "program": "dft", "known_error": "On insulators without a U in our tests, it told rightly whether a magnet has a net moment or is an antiferromagnet in 124 of 135, missed measured ordered moments by 0.4 μB on average, and gave an order to 9 of 22 that really have none."}, "notes": ["The moments are spins alone, and a site's is that within a sphere whose radius is about 0.4 of its atom's shortest bond.", "The values with spin–orbit coupling rest on a further run, with no atom moved and the spins started along c. All the others leave it out.", "Nearly all the compounds of Ra from which the hull is built are copies of like elements' compounds, so a missing competing phase is likelier than usual.", "Without a U, the gap in r²SCAN+rVV10 of a compound with moments on an open d shell can be several times too narrow."], "caution": "Some of these results are doubtful; see the notes after them.", "structure": {"cell": {"a": 4.162, "b": 14.299, "c": 7.044}, "sites": [["Ra", "4c", 0, 0.3728, 0.25], ["Mn", "4c", 0, 0.1086, 0.25], ["S", "4a", 0, 0, 0], ["S", "4c", 0, 0.6942, 0.25]], "relaxed_in": "r²SCAN+rVV10", "starting_structure": "a guess, made by putting other elements into another crystal's structure, with its cell estimated from like compounds, by learned potentials and a fit to DFT's volumes"}, "values": {"magnetic_order": "antiferromagnetic", "kind_of_order_is_decided_in_this_method": true, "net_moment_μB_per_formula_unit": 0.0, "site_moments_μB": {"Mn": [3.99, -3.99]}, "with_spin_orbit": {"sizes_of_spin_moments_μB": {"Mn": 3.99}}, "without_it_on_the_same_k_points": {"sizes_of_spin_moments_μB": {"Mn": 3.99}}, "list_of_orders": [{"order": "the ground state's order (spins opposed in all of the Mn–Mn pairs at 4.20 Å, all at 4.79 Å and half at 5.72 Å)", "energy_meV_per_magnetic_atom": -146}, {"order": "spins opposed in all of the Mn–Mn pairs at 4.20 Å, half at 4.79 Å and half at 5.72 Å", "energy_meV_per_magnetic_atom": -105}, {"order": "spins opposed in none of the Mn–Mn pairs at 4.20 Å, all at 4.79 Å and all at 5.72 Å", "energy_meV_per_magnetic_atom": -102}, {"order": "spins opposed in none of the Mn–Mn pairs at 4.20 Å, all at 4.79 Å and none at 5.72 Å", "energy_meV_per_magnetic_atom": -97}, {"order": "parallel spins", "energy_meV_per_magnetic_atom": 0}]}, "ground_state": {"method": "r²SCAN+rVV10", "program": "dft", "energy_above_hull_meV_per_atom": 0}, "notes_on_the_results": {"notes": ["By their coarse meshes of k-points, the list's energies can be several meV off.", "The crystal's relaxation began in space group Pnma with 16 atoms in the primitive cell, and ended within 0.03 Å of the higher symmetry of space group Cmcm.", "Spins are opposed in all of the Mn–Mn pairs at 4.16 Å and in all at 4.70 Å. The spins form (102) layers 1.3 Å apart, two up and two down. The pairs that S bridges at over 140° are Mn–S–Mn at 4.70 Å (180°), all opposed.", "This is the lowest state found from 11 collinear starts. The list's distances and energies, per Mn, are from rougher runs with fewer k-points, on the structure relaxed from parallel spins. With the two compared states relaxed and with the full k-points, this state lies 162 meV per Mn below parallel spins. The list leaves out further states, from −56 up."]}}